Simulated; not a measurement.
{"series": "Whole layers of W", "what_changes": "the substrate", "about": "These values are gathered from the members' own records, and the series may have further members that aren't given here. A pair of members is compared in the methods that have both. The methods disagree on it if two put it in opposite orders, each by more than any stated margin, and it's otherwise too close to tell if one is within that margin. Signs are counted likewise. A percentage is null where the mean size is within the margin. Agreement between methods doesn't show that they're right.", "quantities": [{"quantity": "layer 1's energy per atom over the bulk metal, in eV", "methods_and_checks": ["Slab DFT in our DFT code, on pseudomorphic layers in the face's smallest cell, whose stacking r²SCAN+rVV10 chose and each method relaxed (VASP's values are single points). A negative first layer wets. This method missed our own mark against measurements. In r²SCAN+rVV10 the first layer's sign gave the observed growth in 29 of 35 pairs, and wrongly said 'wets' in 1 and 'does not wet' in 5, while guessing that metals alone are wetted gets 29. Most of the latter misses are cobalt's. Real growth needn't be in equilibrium, and no nitride or carbide was among those pairs. On twelve of their own faces, metals' layers, which should be zero, were within 0.04 eV of it (about 1% of their cohesive energies). The smallest cell can hold a layer that isn't stable. "], "members": [{"member": "Ag(100)", "note": "Its own record lists doubts.", "r²SCAN+rVV10": 2.85, "PBEsol": 2.6, "rev-vdW-DF2": 2.66, "RPBE": 2.94}, {"member": "Ag(110)", "r²SCAN+rVV10": 3.89, "PBEsol": 3.63, "rev-vdW-DF2": 3.66, "RPBE": 3.86}, {"member": "Ag(111)", "r²SCAN+rVV10": 2.26, "PBEsol": 2.03, "rev-vdW-DF2": 2.1, "RPBE": 2.33}, {"member": "Al(100)", "r²SCAN+rVV10": 1.59, "PBEsol": 1.57, "rev-vdW-DF2": 1.58, "RPBE": 1.45}, {"member": "Al(110)", "r²SCAN+rVV10": 2.0, "PBEsol": 1.9, "rev-vdW-DF2": 1.87, "RPBE": 1.74}, {"member": "Al(111)", "r²SCAN+rVV10": 1.29, "PBEsol": 1.22, "rev-vdW-DF2": 1.22, "RPBE": 1.13}, {"member": "Au(100)", "note": "Its own record lists doubts.", "r²SCAN+rVV10": 2.41, "PBEsol": 2.21, "rev-vdW-DF2": 2.27, "RPBE": 2.45}, {"member": "Au(110)", "note": "Its own record lists doubts.", "r²SCAN+rVV10": 2.94, "PBEsol": 2.75, "rev-vdW-DF2": 2.75, "RPBE": 2.9}, {"member": "Au(111)", "r²SCAN+rVV10": 1.95, "PBEsol": 1.78, "rev-vdW-DF2": 1.82, "RPBE": 1.96}, {"member": "Fe(100)", "r²SCAN+rVV10": 1.07, "PBEsol": 0.57, "rev-vdW-DF2": 0.63, "RPBE": 0.83}, {"member": "Ir(100)", "r²SCAN+rVV10": 0.27, "PBEsol": 0.24, "rev-vdW-DF2": 0.25, "RPBE": 0.33}, {"member": "Ir(110)", "r²SCAN+rVV10": -0.11, "PBEsol": -0.11, "rev-vdW-DF2": -0.11, "RPBE": -0.02}, {"member": "Ir(111)", "r²SCAN+rVV10": 0.19, "PBEsol": 0.16, "rev-vdW-DF2": 0.15, "RPBE": 0.21}, {"member": "Mg(0001)", "r²SCAN+rVV10": 3.34, "PBEsol": 3.2, "rev-vdW-DF2": 3.08, "RPBE": 3.01}, {"member": "Mo(100)", "note": "Its own record lists doubts.", "r²SCAN+rVV10": 0.5, "PBEsol": 0.4, "rev-vdW-DF2": 0.38, "RPBE": 0.43}, {"member": "Mo(110)", "r²SCAN+rVV10": 0.19, "PBEsol": 0.15, "rev-vdW-DF2": 0.14, "RPBE": 0.16}, {"member": "Nb(100)", "r²SCAN+rVV10": 0.99, "PBEsol": 0.88, "rev-vdW-DF2": 0.82, "RPBE": 0.84}, {"member": "Nb(110)", "r²SCAN+rVV10": 0.65, "PBEsol": 0.55, "rev-vdW-DF2": 0.52, "RPBE": 0.52}, {"member": "Os(0001)", "r²SCAN+rVV10": 0.25, "PBEsol": 0.19, "rev-vdW-DF2": 0.19, "RPBE": 0.24}, {"member": "Pd(100)", "note": "Its own record lists doubts.", "r²SCAN+rVV10": 1.19, "PBEsol": 0.99, "rev-vdW-DF2": 1.03, "RPBE": 1.22}, {"member": "Pd(110)", "note": "Its own record lists doubts.", "r²SCAN+rVV10": 1.32, "PBEsol": 1.08, "rev-vdW-DF2": 1.11, "RPBE": 1.31}, {"member": "Pd(111)", "note": "Its own record lists doubts.", "r²SCAN+rVV10": 0.82, "PBEsol": 0.66, "rev-vdW-DF2": 0.69, "RPBE": 0.81}, {"member": "Pt(100)", "r²SCAN+rVV10": 0.71, "PBEsol": 0.63, "rev-vdW-DF2": 0.66, "RPBE": 0.77}, {"member": "Pt(110)", "note": "Its own record lists doubts.", "r²SCAN+rVV10": 0.38, "PBEsol": 0.36, "rev-vdW-DF2": 0.36, "RPBE": 0.48}, {"member": "Pt(111)", "note": "Its own record lists doubts.", "r²SCAN+rVV10": 0.46, "PBEsol": 0.4, "rev-vdW-DF2": 0.41, "RPBE": 0.49}, {"member": "Re(0001)", "note": "Its own record lists doubts.", "r²SCAN+rVV10": 0.5, "PBEsol": 0.41, "rev-vdW-DF2": 0.4, "RPBE": 0.44}, {"member": "Rh(100)", "r²SCAN+rVV10": 0.57, "PBEsol": 0.48, "rev-vdW-DF2": 0.5, "RPBE": 0.6}, {"member": "Rh(110)", "note": "Its own record lists doubts.", "r²SCAN+rVV10": 0.43, "PBEsol": 0.32, "rev-vdW-DF2": 0.32, "RPBE": 0.43}, {"member": "Rh(111)", "note": "Its own record lists doubts.", "r²SCAN+rVV10": 0.41, "PBEsol": 0.34, "rev-vdW-DF2": 0.33, "RPBE": 0.39}, {"member": "Ta(100)", "r²SCAN+rVV10": 0.73, "PBEsol": 0.67, "rev-vdW-DF2": 0.62, "RPBE": 0.63}, {"member": "Ta(110)", "r²SCAN+rVV10": 0.4, "PBEsol": 0.37, "rev-vdW-DF2": 0.35, "RPBE": 0.34}, {"member": "Ti(0001)", "note": "Its own record lists doubts.", "r²SCAN+rVV10": 0.9, "PBEsol": 0.68, "rev-vdW-DF2": 0.64, "RPBE": 0.7}, {"member": "TiN(111), with a full layer of O in the places of the next N", "r²SCAN+rVV10": 2.67, "PBEsol": 2.58, "rev-vdW-DF2": 2.39, "RPBE": 2.45}, {"member": "V(100)", "note": "Its own record lists doubts.", "r²SCAN+rVV10": 0.76, "PBEsol": 0.64, "rev-vdW-DF2": 0.59, "RPBE": 0.65}, {"member": "V(110)", "note": "Its own record lists doubts.", "r²SCAN+rVV10": 0.21, "PBEsol": 0.2, "rev-vdW-DF2": 0.2, "RPBE": 0.17}, {"member": "Zn(0001)", "note": "Its own record lists doubts.", "r²SCAN+rVV10": 1.87, "PBEsol": 1.73, "rev-vdW-DF2": 1.71, "RPBE": 1.65}, {"member": "Zr(0001)", "note": "Its own record lists doubts.", "r²SCAN+rVV10": 1.98, "PBEsol": 1.69, "rev-vdW-DF2": 1.62, "RPBE": 1.65}, {"member": "bare MgO(100)", "r²SCAN+rVV10": 3.71, "PBEsol": 3.6, "rev-vdW-DF2": 3.47}, {"member": "bare TaC(100)", "r²SCAN+rVV10": 2.02, "PBEsol": 1.85, "rev-vdW-DF2": 1.76, "RPBE": 1.82}, {"member": "bare TiC(100)", "r²SCAN+rVV10": 1.8, "PBEsol": 1.65, "rev-vdW-DF2": 1.54, "RPBE": 1.57}, {"member": "bare TiN(100)", "r²SCAN+rVV10": 2.2, "PBEsol": 2.07, "rev-vdW-DF2": 1.98, "RPBE": 2.07}, {"member": "bare TiN(111), ending in Ti", "note": "Its own record lists doubts.", "r²SCAN+rVV10": 0.96, "PBEsol": 0.92, "rev-vdW-DF2": 0.78, "RPBE": 0.71}, {"member": "bare WC(0001), ending in W", "r²SCAN+rVV10": 0.62, "PBEsol": 0.59, "rev-vdW-DF2": 0.54, "RPBE": 0.54}, {"member": "bare ZrN(100)", "r²SCAN+rVV10": 2.82, "PBEsol": 2.76, "rev-vdW-DF2": 2.62, "RPBE": 2.68}, {"member": "bare cubic TaN(100)", "note": "Its own record lists doubts.", "r²SCAN+rVV10": 1.79, "PBEsol": 1.81, "rev-vdW-DF2": 1.71, "RPBE": 1.8}, {"member": "bare θ-TaN(0001), ending in Ta", "note": "Its own record lists doubts.", "r²SCAN+rVV10": 0.42, "PBEsol": 0.41, "rev-vdW-DF2": 0.35, "RPBE": 0.33}, {"member": "monolayer MoS₂", "r²SCAN+rVV10": 3.37, "PBEsol": 3.05, "rev-vdW-DF2": 3.16}, {"member": "monolayer WSe₂", "note": "A stack of 1 under which the substrate had torn or sheared, by over 0.8 Å, was 0.38 eV lower in r²SCAN+rVV10, and was set aside. Its own record lists doubts.", "r²SCAN+rVV10": 4.75, "PBEsol": 4.41, "rev-vdW-DF2": 4.48}, {"member": "monolayer WS₂", "r²SCAN+rVV10": 3.7, "PBEsol": 3.37, "rev-vdW-DF2": 3.48}], "agreement": {"margin": 0.04, "PBEsol against r²SCAN+rVV10": {"on_each_member's_sign": {"agree": 49, "disagree": 0}, "on_each_pair's_order": {"agree": 1106, "disagree": 9, "too_close_to_tell": 61}, "mean_difference": -0.13, "mean_absolute_difference_as_percent_of_the_mean_size": 8.7, "mean_absolute_difference_in_changes_between_members_as_percent_of_their_mean_size": 8.7}, "rev-vdW-DF2 against r²SCAN+rVV10": {"on_each_member's_sign": {"agree": 49, "disagree": 0}, "on_each_pair's_order": {"agree": 1118, "disagree": 8, "too_close_to_tell": 50}, "mean_difference": -0.147, "mean_absolute_difference_as_percent_of_the_mean_size": 9.8, "mean_absolute_difference_in_changes_between_members_as_percent_of_their_mean_size": 8.2}, "RPBE against r²SCAN+rVV10": {"on_each_member's_sign": {"agree": 44, "disagree": 0, "too_close_to_tell": 1}, "on_each_pair's_order": {"agree": 925, "disagree": 15, "too_close_to_tell": 50}, "mean_difference": -0.0767, "mean_absolute_difference_as_percent_of_the_mean_size": 8.2, "mean_absolute_difference_in_changes_between_members_as_percent_of_their_mean_size": 12.0}}}, {"quantity": "layer 2's energy per atom over the bulk metal, in eV", "methods_and_checks": ["Slab DFT in our DFT code, on pseudomorphic layers in the face's smallest cell, whose stacking r²SCAN+rVV10 chose and each method relaxed (VASP's values are single points). A negative first layer wets. This method missed our own mark against measurements. In r²SCAN+rVV10 the first layer's sign gave the observed growth in 29 of 35 pairs, and wrongly said 'wets' in 1 and 'does not wet' in 5, while guessing that metals alone are wetted gets 29. Most of the latter misses are cobalt's. Real growth needn't be in equilibrium, and no nitride or carbide was among those pairs. On twelve of their own faces, metals' layers, which should be zero, were within 0.04 eV of it (about 1% of their cohesive energies). The smallest cell can hold a layer that isn't stable. "], "members": [{"member": "Ag(100)", "note": "Its own record lists doubts.", "r²SCAN+rVV10": 0.13, "PBEsol": 0.13, "rev-vdW-DF2": 0.02, "RPBE": -0.2}, {"member": "Ag(110)", "r²SCAN+rVV10": -0.45, "PBEsol": -0.47, "rev-vdW-DF2": -0.48, "RPBE": -0.4}, {"member": "Ag(111)", "r²SCAN+rVV10": -0.09, "PBEsol": -0.04, "rev-vdW-DF2": -0.12, "RPBE": -0.31}, {"member": "Al(100)", "r²SCAN+rVV10": 0.62, "PBEsol": 0.59, "rev-vdW-DF2": 0.56, "RPBE": 0.54}, {"member": "Al(110)", "r²SCAN+rVV10": 0.16, "PBEsol": 0.17, "rev-vdW-DF2": 0.19, "RPBE": 0.14}, {"member": "Al(111)", "r²SCAN+rVV10": 0.24, "PBEsol": 0.19, "rev-vdW-DF2": 0.18, "RPBE": 0.16}, {"member": "Au(100)", "note": "Its own record lists doubts.", "r²SCAN+rVV10": 0.07, "PBEsol": 0.07, "rev-vdW-DF2": -0.03, "RPBE": -0.13}, {"member": "Au(110)", "note": "Its own record lists doubts.", "r²SCAN+rVV10": 0.04, "PBEsol": 0.03, "rev-vdW-DF2": 0.03, "RPBE": 0.09}, {"member": "Au(111)", "r²SCAN+rVV10": -0.05, "PBEsol": -0.01, "rev-vdW-DF2": -0.08, "RPBE": -0.19}, {"member": "Fe(100)", "r²SCAN+rVV10": 0.55, "PBEsol": 0.36, "rev-vdW-DF2": 0.36, "RPBE": 0.4}, {"member": "Ir(100)", "r²SCAN+rVV10": 0.08, "PBEsol": 0.06, "rev-vdW-DF2": 0.05, "RPBE": 0.06}, {"member": "Ir(110)", "r²SCAN+rVV10": 0.59, "PBEsol": 0.49, "rev-vdW-DF2": 0.48, "RPBE": 0.53}, {"member": "Ir(111)", "r²SCAN+rVV10": 0.42, "PBEsol": 0.36, "rev-vdW-DF2": 0.34, "RPBE": 0.35}, {"member": "Mg(0001)", "r²SCAN+rVV10": -0.5, "PBEsol": -0.55, "rev-vdW-DF2": -0.52, "RPBE": -0.6}, {"member": "Mo(100)", "note": "Its own record lists doubts.", "r²SCAN+rVV10": 0.07, "PBEsol": 0.06, "rev-vdW-DF2": 0.06, "RPBE": 0.06}, {"member": "Mo(110)", "r²SCAN+rVV10": 0.03, "PBEsol": 0.03, "rev-vdW-DF2": 0.03, "RPBE": 0.03}, {"member": "Nb(100)", "r²SCAN+rVV10": 0.14, "PBEsol": 0.09, "rev-vdW-DF2": 0.08, "RPBE": 0.11}, {"member": "Nb(110)", "r²SCAN+rVV10": 0.05, "PBEsol": 0.03, "rev-vdW-DF2": 0.04, "RPBE": 0.05}, {"member": "Os(0001)", "r²SCAN+rVV10": 0.42, "PBEsol": 0.36, "rev-vdW-DF2": 0.34, "RPBE": 0.35}, {"member": "Pd(100)", "note": "Its own record lists doubts.", "r²SCAN+rVV10": 0.04, "PBEsol": 0.02, "rev-vdW-DF2": 0.01, "RPBE": 0.01}, {"member": "Pd(110)", "note": "Its own record lists doubts.", "r²SCAN+rVV10": 0.22, "PBEsol": 0.18, "rev-vdW-DF2": 0.16, "RPBE": 0.21}, {"member": "Pd(111)", "note": "Its own record lists doubts.", "r²SCAN+rVV10": 0.35, "PBEsol": 0.3, "rev-vdW-DF2": 0.27, "RPBE": 0.25}, {"member": "Pt(100)", "r²SCAN+rVV10": 0.02, "PBEsol": 0.01, "rev-vdW-DF2": -0.01, "RPBE": -0.01}, {"member": "Pt(110)", "note": "Its own record lists doubts.", "r²SCAN+rVV10": 0.58, "PBEsol": 0.49, "rev-vdW-DF2": 0.48, "RPBE": 0.54}, {"member": "Pt(111)", "note": "Its own record lists doubts.", "r²SCAN+rVV10": 0.35, "PBEsol": 0.3, "rev-vdW-DF2": 0.27, "RPBE": 0.28}, {"member": "Re(0001)", "note": "Its own record lists doubts.", "r²SCAN+rVV10": 0.41, "PBEsol": 0.37, "rev-vdW-DF2": 0.35, "RPBE": 0.35}, {"member": "Rh(100)", "r²SCAN+rVV10": 0.07, "PBEsol": 0.06, "rev-vdW-DF2": 0.05, "RPBE": 0.05}, {"member": "Rh(110)", "note": "Its own record lists doubts.", "r²SCAN+rVV10": 0.49, "PBEsol": 0.4, "rev-vdW-DF2": 0.39, "RPBE": 0.45}, {"member": "Rh(111)", "note": "Its own record lists doubts.", "r²SCAN+rVV10": 0.48, "PBEsol": 0.41, "rev-vdW-DF2": 0.38, "RPBE": 0.38}, {"member": "Ta(100)", "r²SCAN+rVV10": 0.13, "PBEsol": 0.1, "rev-vdW-DF2": 0.1, "RPBE": 0.12}, {"member": "Ta(110)", "r²SCAN+rVV10": 0.08, "PBEsol": 0.07, "rev-vdW-DF2": 0.07, "RPBE": 0.08}, {"member": "Ti(0001)", "note": "Its own record lists doubts.", "r²SCAN+rVV10": 0.29, "PBEsol": 0.3, "rev-vdW-DF2": 0.31, "RPBE": 0.25}, {"member": "TiN(111), with a full layer of O in the places of the next N", "r²SCAN+rVV10": -0.01, "PBEsol": -0.01, "rev-vdW-DF2": -0.01, "RPBE": -0.02}, {"member": "V(100)", "note": "Its own record lists doubts.", "r²SCAN+rVV10": 0.35, "PBEsol": 0.31, "rev-vdW-DF2": 0.31, "RPBE": 0.26}, {"member": "V(110)", "note": "Its own record lists doubts.", "r²SCAN+rVV10": 0.33, "PBEsol": 0.35, "rev-vdW-DF2": 0.34, "RPBE": 0.27}, {"member": "Zn(0001)", "note": "Its own record lists doubts.", "r²SCAN+rVV10": 0.81, "PBEsol": 0.71, "rev-vdW-DF2": 0.61, "RPBE": 0.49}, {"member": "Zr(0001)", "note": "Its own record lists doubts.", "r²SCAN+rVV10": 0.22, "PBEsol": 0.24, "rev-vdW-DF2": 0.22, "RPBE": 0.19}, {"member": "bare MgO(100)", "r²SCAN+rVV10": 0.09, "PBEsol": -0.04, "rev-vdW-DF2": 0.0}, {"member": "bare TaC(100)", "r²SCAN+rVV10": -0.42, "PBEsol": -0.43, "rev-vdW-DF2": -0.4, "RPBE": -0.32}, {"member": "bare TiC(100)", "r²SCAN+rVV10": 0.01, "PBEsol": -0.08, "rev-vdW-DF2": 0.0, "RPBE": 0.13}, {"member": "bare TiN(100)", "r²SCAN+rVV10": -0.02, "PBEsol": -0.08, "rev-vdW-DF2": -0.04, "RPBE": 0.04}, {"member": "bare TiN(111), ending in Ti", "note": "Its own record lists doubts.", "r²SCAN+rVV10": 0.12, "PBEsol": 0.09, "rev-vdW-DF2": 0.12, "RPBE": 0.12}, {"member": "bare WC(0001), ending in W", "r²SCAN+rVV10": 0.18, "PBEsol": 0.14, "rev-vdW-DF2": 0.15, "RPBE": 0.16}, {"member": "bare ZrN(100)", "r²SCAN+rVV10": -1.03, "PBEsol": -1.07, "rev-vdW-DF2": -1.05, "RPBE": -1.01}, {"member": "bare cubic TaN(100)", "note": "Its own record lists doubts.", "r²SCAN+rVV10": -0.49, "PBEsol": -0.35, "rev-vdW-DF2": -0.43, "RPBE": -0.54}, {"member": "bare θ-TaN(0001), ending in Ta", "note": "Its own record lists doubts.", "r²SCAN+rVV10": 0.23, "PBEsol": 0.21, "rev-vdW-DF2": 0.23, "RPBE": 0.24}, {"member": "monolayer MoS₂", "r²SCAN+rVV10": -0.06, "PBEsol": 0.05, "rev-vdW-DF2": -0.17}, {"member": "monolayer WSe₂", "note": "A stack of 1 under which the substrate had torn or sheared, by over 0.8 Å, was 0.38 eV lower in r²SCAN+rVV10, and was set aside. Its own record lists doubts.", "r²SCAN+rVV10": -0.93, "PBEsol": -0.84, "rev-vdW-DF2": -1.03}, {"member": "monolayer WS₂", "r²SCAN+rVV10": -0.29, "PBEsol": -0.17, "rev-vdW-DF2": -0.4}], "agreement": {"margin": 0.04, "PBEsol against r²SCAN+rVV10": {"on_each_member's_sign": {"agree": 37, "disagree": 1, "too_close_to_tell": 11}, "on_each_pair's_order": {"agree": 998, "disagree": 10, "too_close_to_tell": 168}, "mean_difference": -0.0231, "mean_absolute_difference_as_percent_of_the_mean_size": 17.0, "mean_absolute_difference_in_changes_between_members_as_percent_of_their_mean_size": 16.5}, "rev-vdW-DF2 against r²SCAN+rVV10": {"on_each_member's_sign": {"agree": 38, "disagree": 0, "too_close_to_tell": 11}, "on_each_pair's_order": {"agree": 1001, "disagree": 1, "too_close_to_tell": 174}, "mean_difference": -0.0471, "mean_absolute_difference_as_percent_of_the_mean_size": 18.8, "mean_absolute_difference_in_changes_between_members_as_percent_of_their_mean_size": 15.1}, "RPBE against r²SCAN+rVV10": {"on_each_member's_sign": {"agree": 36, "disagree": 2, "too_close_to_tell": 7}, "on_each_pair's_order": {"agree": 829, "disagree": 24, "too_close_to_tell": 137}, "mean_difference": -0.0511, "mean_absolute_difference_as_percent_of_the_mean_size": 25.1, "mean_absolute_difference_in_changes_between_members_as_percent_of_their_mean_size": 25.6}}}, {"quantity": "the first layer buried under the substrate's top one, over lying on it, in eV per atom", "methods_and_checks": ["Slab DFT in our DFT code, on pseudomorphic layers in the face's smallest cell, whose stacking r²SCAN+rVV10 chose and each method relaxed (VASP's values are single points). A negative first layer wets. This method missed our own mark against measurements. In r²SCAN+rVV10 the first layer's sign gave the observed growth in 29 of 35 pairs, and wrongly said 'wets' in 1 and 'does not wet' in 5, while guessing that metals alone are wetted gets 29. Most of the latter misses are cobalt's. Real growth needn't be in equilibrium, and no nitride or carbide was among those pairs. On twelve of their own faces, metals' layers, which should be zero, were within 0.04 eV of it (about 1% of their cohesive energies). The smallest cell can hold a layer that isn't stable. "], "members": [{"member": "Ag(100)", "note": "Its own record lists doubts.", "r²SCAN+rVV10": -0.85, "PBEsol": -0.89, "rev-vdW-DF2": -0.87, "RPBE": -0.97}, {"member": "Ag(110)", "r²SCAN+rVV10": -0.95, "PBEsol": -1.05, "rev-vdW-DF2": -0.98, "RPBE": -0.93}, {"member": "Ag(111)", "r²SCAN+rVV10": -0.5, "PBEsol": -0.52, "rev-vdW-DF2": -0.52, "RPBE": -0.58}, {"member": "Al(100)", "r²SCAN+rVV10": -1.05, "PBEsol": -1.04, "rev-vdW-DF2": -1.03, "RPBE": -0.93}, {"member": "Al(110)", "r²SCAN+rVV10": -1.83, "PBEsol": -1.72, "rev-vdW-DF2": -1.64, "RPBE": -1.58}, {"member": "Al(111)", "r²SCAN+rVV10": -1.11, "PBEsol": -1.07, "rev-vdW-DF2": -1.05, "RPBE": -0.98}, {"member": "Au(100)", "note": "Its own record lists doubts.", "r²SCAN+rVV10": -1.3, "PBEsol": -1.34, "rev-vdW-DF2": -1.3, "RPBE": -1.38}, {"member": "Au(110)", "note": "Its own record lists doubts.", "r²SCAN+rVV10": -1.13, "PBEsol": -1.21, "rev-vdW-DF2": -1.1, "RPBE": -1.06}, {"member": "Au(111)", "r²SCAN+rVV10": -0.78, "PBEsol": -0.81, "rev-vdW-DF2": -0.81, "RPBE": -0.86}, {"member": "Fe(100)", "r²SCAN+rVV10": -0.26, "PBEsol": -0.17, "rev-vdW-DF2": -0.21, "RPBE": -0.33}, {"member": "Ir(100)", "r²SCAN+rVV10": -1.1, "PBEsol": -1.06, "rev-vdW-DF2": -1.09, "RPBE": -1.14}, {"member": "Ir(110)", "r²SCAN+rVV10": -0.72, "PBEsol": -0.7, "rev-vdW-DF2": -0.71, "RPBE": -0.75}, {"member": "Ir(111)", "r²SCAN+rVV10": -0.99, "PBEsol": -0.95, "rev-vdW-DF2": -0.96, "RPBE": -0.99}, {"member": "Mg(0001)", "r²SCAN+rVV10": -1.19, "PBEsol": -1.13, "rev-vdW-DF2": -1.09, "RPBE": -1.01, "r²SCAN+rVV10 in VASP": -1.19}, {"member": "Mo(100)", "note": "Its own record lists doubts.", "r²SCAN+rVV10": -0.51, "PBEsol": -0.44, "rev-vdW-DF2": -0.42, "RPBE": -0.46}, {"member": "Mo(110)", "r²SCAN+rVV10": -0.18, "PBEsol": -0.14, "rev-vdW-DF2": -0.13, "RPBE": -0.15}, {"member": "Nb(100)", "r²SCAN+rVV10": -0.96, "PBEsol": -0.87, "rev-vdW-DF2": -0.83, "RPBE": -0.82}, {"member": "Nb(110)", "r²SCAN+rVV10": -0.61, "PBEsol": -0.55, "rev-vdW-DF2": -0.52, "RPBE": -0.51}, {"member": "Os(0001)", "r²SCAN+rVV10": -0.22, "PBEsol": -0.2, "rev-vdW-DF2": -0.23, "RPBE": -0.26}, {"member": "Pd(100)", "note": "Its own record lists doubts.", "r²SCAN+rVV10": -1.44, "PBEsol": -1.47, "rev-vdW-DF2": -1.45, "RPBE": -1.54}, {"member": "Pd(110)", "note": "Its own record lists doubts.", "r²SCAN+rVV10": -1.19, "PBEsol": -1.25, "rev-vdW-DF2": -1.2, "RPBE": -1.23}, {"member": "Pd(111)", "note": "Its own record lists doubts.", "r²SCAN+rVV10": -0.88, "PBEsol": -0.92, "rev-vdW-DF2": -0.92, "RPBE": -0.98}, {"member": "Pt(100)", "r²SCAN+rVV10": -1.8, "PBEsol": -1.78, "rev-vdW-DF2": -1.77, "RPBE": -1.82}, {"member": "Pt(110)", "note": "Its own record lists doubts.", "r²SCAN+rVV10": -1.16, "PBEsol": -1.21, "rev-vdW-DF2": -1.17, "RPBE": -1.19}, {"member": "Pt(111)", "note": "Its own record lists doubts.", "r²SCAN+rVV10": -1.12, "PBEsol": -1.12, "rev-vdW-DF2": -1.12, "RPBE": -1.15}, {"member": "Re(0001)", "note": "Its own record lists doubts.", "r²SCAN+rVV10": 0.2, "PBEsol": 0.21, "rev-vdW-DF2": 0.2, "RPBE": 0.17}, {"member": "Rh(100)", "r²SCAN+rVV10": -1.21, "PBEsol": -1.16, "rev-vdW-DF2": -1.17, "RPBE": -1.27}, {"member": "Rh(110)", "note": "Its own record lists doubts.", "r²SCAN+rVV10": -0.99, "PBEsol": -0.97, "rev-vdW-DF2": -0.96, "RPBE": -1.01}, {"member": "Rh(111)", "note": "Its own record lists doubts.", "r²SCAN+rVV10": -0.95, "PBEsol": -0.91, "rev-vdW-DF2": -0.92, "RPBE": -0.97}, {"member": "Ta(100)", "r²SCAN+rVV10": -0.81, "PBEsol": -0.75, "rev-vdW-DF2": -0.71, "RPBE": -0.69}, {"member": "Ta(110)", "r²SCAN+rVV10": -0.43, "PBEsol": -0.4, "rev-vdW-DF2": -0.38, "RPBE": -0.36}, {"member": "Ti(0001)", "note": "Its own record lists doubts.", "r²SCAN+rVV10": -0.6, "PBEsol": -0.47, "rev-vdW-DF2": -0.44, "RPBE": -0.45}, {"member": "V(100)", "note": "Its own record lists doubts.", "r²SCAN+rVV10": -0.67, "PBEsol": -0.47, "rev-vdW-DF2": -0.43, "RPBE": -0.53, "r²SCAN+rVV10 in VASP": -0.68}, {"member": "V(110)", "note": "Its own record lists doubts.", "r²SCAN+rVV10": -0.08, "PBEsol": -0.06, "rev-vdW-DF2": -0.06, "RPBE": -0.08}, {"member": "Zn(0001)", "note": "Its own record lists doubts.", "r²SCAN+rVV10": -0.55, "PBEsol": -0.54, "rev-vdW-DF2": -0.55, "RPBE": -0.55}, {"member": "Zr(0001)", "note": "Its own record lists doubts.", "r²SCAN+rVV10": -1.16, "PBEsol": -1.03, "rev-vdW-DF2": -0.98, "RPBE": -0.94}], "agreement": {"margin": 0.04, "PBEsol against r²SCAN+rVV10": {"on_each_member's_sign": {"agree": 36, "disagree": 0}, "on_each_pair's_order": {"agree": 560, "disagree": 9, "too_close_to_tell": 61}, "mean_difference": 0.0256, "mean_absolute_difference_as_percent_of_the_mean_size": 6.0, "mean_absolute_difference_in_changes_between_members_as_percent_of_their_mean_size": 14.0}, "rev-vdW-DF2 against r²SCAN+rVV10": {"on_each_member's_sign": {"agree": 36, "disagree": 0}, "on_each_pair's_order": {"agree": 562, "disagree": 9, "too_close_to_tell": 59}, "mean_difference": 0.0433, "mean_absolute_difference_as_percent_of_the_mean_size": 6.1, "mean_absolute_difference_in_changes_between_members_as_percent_of_their_mean_size": 14.5}, "RPBE against r²SCAN+rVV10": {"on_each_member's_sign": {"agree": 36, "disagree": 0}, "on_each_pair's_order": {"agree": 541, "disagree": 17, "too_close_to_tell": 72}, "mean_difference": 0.0222, "mean_absolute_difference_as_percent_of_the_mean_size": 8.8, "mean_absolute_difference_in_changes_between_members_as_percent_of_their_mean_size": 21.9}, "r²SCAN+rVV10 in VASP against r²SCAN+rVV10": {"on_each_member's_sign": {"agree": 2, "disagree": 0}, "on_each_pair's_order": {"agree": 1, "disagree": 0}, "mean_difference": -0.005, "mean_absolute_difference_as_percent_of_the_mean_size": 0.5, "mean_absolute_difference_in_changes_between_members_as_percent_of_their_mean_size": 1.9}}}]}